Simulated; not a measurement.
{"series": "added HX (3.1 per nm², or 4/3 for each (1×1) cell of the unreconstructed face), on hydroxylated monoclinic HfO₂(-111), with 2.3 terminal OH and 2.3 bridging OH per nm²", "what_changes": "the halogen X", "about": "These values are gathered from the members' own records, and the series may have further members that aren't given here. A pair of members is compared in the methods that have both. The methods disagree on it if two put it in opposite orders, each by more than any stated margin, and it's otherwise too close to tell if one is within that margin. Signs are counted likewise. A percentage is null where the mean size is within the margin. Agreement between methods doesn't show that they're right.", "quantities": [{"quantity": "the mean energy of HX(g) → HX(surface, split or whole), in eV", "methods_and_checks": ["r²SCAN+rVV10, on the lowest structures that a search on learned potentials and DFT's relaxations found. A mean or a change counts from the starting surface. RPBE, rev-vdW-DF2 and HSE06 are single points on the r²SCAN+rVV10 structures and lattice, and of those only rev-vdW-DF2 has dispersion. The cell keeps the untreated lattice, so a modified layer can be strained. Energies have no zero-point, thermal or spin–orbit terms, and none is a barrier. These values haven't been checked against measurements."], "members": [{"member": "F", "note": "The added atoms lie on the surface, and break none of its back bonds. Still whole: 0 of the 4 HF. Formed, and still on the surface: 3 H₂O (3 bonded to an atom of the surface).", "r²SCAN+rVV10": -1.88, "RPBE": -1.19, "rev-vdW-DF2": -1.64, "HSE06": -1.59}, {"member": "Cl", "note": "The added atoms lie on the surface, and break none of its back bonds. Still whole: 0 of the 4 HCl. Formed, and still on the surface: 3 H₂O (3 bonded to an atom of the surface).", "r²SCAN+rVV10": -1.8, "RPBE": -1.02, "rev-vdW-DF2": -1.56, "HSE06": -1.5}], "agreement": {"margin": 0.03, "all methods": {"on_each_member's_sign": {"agree": 2, "disagree": 0}, "on_each_pair's_order": {"agree": 1, "disagree": 0}}, "RPBE against r²SCAN+rVV10": {"on_each_member's_sign": {"agree": 2, "disagree": 0}, "on_each_pair's_order": {"agree": 1, "disagree": 0}, "mean_difference": 0.735, "mean_absolute_difference_as_percent_of_the_mean_size": 39.9, "mean_absolute_difference_in_changes_between_members_as_percent_of_their_mean_size": 112.5}, "rev-vdW-DF2 against r²SCAN+rVV10": {"on_each_member's_sign": {"agree": 2, "disagree": 0}, "on_each_pair's_order": {"agree": 1, "disagree": 0}, "mean_difference": 0.24, "mean_absolute_difference_as_percent_of_the_mean_size": 13.0, "mean_absolute_difference_in_changes_between_members_as_percent_of_their_mean_size": 0.0}, "HSE06 against r²SCAN+rVV10": {"on_each_member's_sign": {"agree": 2, "disagree": 0}, "on_each_pair's_order": {"agree": 1, "disagree": 0}, "mean_difference": 0.295, "mean_absolute_difference_as_percent_of_the_mean_size": 16.0, "mean_absolute_difference_in_changes_between_members_as_percent_of_their_mean_size": 12.5}}}, {"quantity": "the rise of the vacuum level over the slab's inside, in eV", "methods_and_checks": ["r²SCAN+rVV10, on the lowest structures that a search on learned potentials and DFT's relaxations found. A mean or a change counts from the starting surface. RPBE, rev-vdW-DF2 and HSE06 are single points on the r²SCAN+rVV10 structures and lattice, and of those only rev-vdW-DF2 has dispersion. The cell keeps the untreated lattice, so a modified layer can be strained. Energies have no zero-point, thermal or spin–orbit terms, and none is a barrier. These values haven't been checked against measurements."], "members": [{"member": "F", "r²SCAN+rVV10": 0.03, "RPBE": 0.03, "rev-vdW-DF2": 0.01, "HSE06": 0.06}, {"member": "Cl", "r²SCAN+rVV10": 0.44, "RPBE": 0.48, "rev-vdW-DF2": 0.41, "HSE06": 0.46}], "agreement": {"margin": 0.03, "all methods": {"on_each_member's_sign": {"agree": 1, "disagree": 0, "too_close_to_tell": 1}, "on_each_pair's_order": {"agree": 1, "disagree": 0}}, "RPBE against r²SCAN+rVV10": {"on_each_member's_sign": {"agree": 1, "disagree": 0, "too_close_to_tell": 1}, "on_each_pair's_order": {"agree": 1, "disagree": 0}, "mean_difference": 0.02, "mean_absolute_difference_as_percent_of_the_mean_size": 8.5, "mean_absolute_difference_in_changes_between_members_as_percent_of_their_mean_size": 9.8}, "rev-vdW-DF2 against r²SCAN+rVV10": {"on_each_member's_sign": {"agree": 1, "disagree": 0, "too_close_to_tell": 1}, "on_each_pair's_order": {"agree": 1, "disagree": 0}, "mean_difference": -0.025, "mean_absolute_difference_as_percent_of_the_mean_size": 10.6, "mean_absolute_difference_in_changes_between_members_as_percent_of_their_mean_size": 2.4}, "HSE06 against r²SCAN+rVV10": {"on_each_member's_sign": {"agree": 1, "disagree": 0, "too_close_to_tell": 1}, "on_each_pair's_order": {"agree": 1, "disagree": 0}, "mean_difference": 0.025, "mean_absolute_difference_as_percent_of_the_mean_size": 10.6, "mean_absolute_difference_in_changes_between_members_as_percent_of_their_mean_size": 2.4}}}, {"quantity": "the energy to take off H₂O(g), in eV", "methods_and_checks": ["r²SCAN+rVV10. Each value is one local removal from the lowest structure that a search found, with ligands from within 5 Å. What stays behind was only relaxed, so a value is an upper bound, and can jump by several eV between members with the atom that was within reach and how well its hole heals. All the methods share those structures, so their agreement doesn't make such a jump a trend in etching. None has been checked against a measurement. RPBE, rev-vdW-DF2 and HSE06 are single points on the r²SCAN+rVV10 structures and lattice, and of those only rev-vdW-DF2 has dispersion. The cell keeps the untreated lattice, so a modified layer can be strained. Energies have no zero-point, thermal or spin–orbit terms, and none is a barrier."], "members": [{"member": "F", "note": "Bonds cut: 1 Hf–O. It had 2 of its 2 ligands already.", "r²SCAN+rVV10": 1.19, "RPBE": 0.42, "rev-vdW-DF2": 1.01, "HSE06": 0.84}, {"member": "Cl", "note": "Bonds cut: 1 Hf–O. It had 2 of its 2 ligands already.", "r²SCAN+rVV10": 1.38, "RPBE": 0.71, "rev-vdW-DF2": 1.22, "HSE06": 1.07}], "agreement": {"margin": 0.03, "all methods": {"on_each_member's_sign": {"agree": 2, "disagree": 0}, "on_each_pair's_order": {"agree": 1, "disagree": 0}}, "RPBE against r²SCAN+rVV10": {"on_each_member's_sign": {"agree": 2, "disagree": 0}, "on_each_pair's_order": {"agree": 1, "disagree": 0}, "mean_difference": -0.72, "mean_absolute_difference_as_percent_of_the_mean_size": 56.0, "mean_absolute_difference_in_changes_between_members_as_percent_of_their_mean_size": 52.6}, "rev-vdW-DF2 against r²SCAN+rVV10": {"on_each_member's_sign": {"agree": 2, "disagree": 0}, "on_each_pair's_order": {"agree": 1, "disagree": 0}, "mean_difference": -0.17, "mean_absolute_difference_as_percent_of_the_mean_size": 13.2, "mean_absolute_difference_in_changes_between_members_as_percent_of_their_mean_size": 10.5}, "HSE06 against r²SCAN+rVV10": {"on_each_member's_sign": {"agree": 2, "disagree": 0}, "on_each_pair's_order": {"agree": 1, "disagree": 0}, "mean_difference": -0.33, "mean_absolute_difference_as_percent_of_the_mean_size": 25.7, "mean_absolute_difference_in_changes_between_members_as_percent_of_their_mean_size": 21.1}}}]}